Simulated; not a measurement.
{"property": "local vibrational modes of a defect", "host": "hexagonal La₂O₃", "formula": "La2O3", "defect": "Al on a site of La paired with a vacancy of La", "symbol": "Al_La–v_La", "charge": "-3", "space_group_of_the_host": "P-3m1", "series": ["Local modes of Al on a site of La paired with another defect, in hexagonal La₂O₃", "Local modes of Al_La–v_La in hexagonal La₂O₃, by charge", "Local modes of Al_La–v_La(-3) across hosts"], "method": "Every value is calculated by DFT, and not measured, in the plane-wave PAW program VASP 6.6.1, and is in the meta-GGA r²SCAN unless it's under another method's name. The cell has 70 sites, on the lattice of r²SCAN in our DFT code, with one mean-value k-point, a cutoff of 500 eV and the PAW files Al, La_GW and O_GW_new. Its charge has a uniform background, and its forces no correction for that. Each run began with a rough one in PBEsol, from neutral atoms, whose mismatch in charge can set off a BRMIX warning there. The form and spin that it starts from were the lowest at this charge in HSE06, in a search of many sites, shapes and spins in our DFT code, on an earlier build, in which this charge is stable for some Fermi levels. That leaves out states whose carrier spreads into the host's bands. Such a search misses a lower form in about 4% of cases. r²SCAN relaxed that start, and moved the light atom (Al#1) by ±0.02 Å along three axes. The other force constants began as the perfect supercell's in r²SCAN, with guessed springs for new bonds. Those that a local mode needs were then calculated, by further moves along it, until at least 95% of it lay along calculated moves. That analysis is by our own code. To compare methods, the screened hybrid HSE06 and the GGAs PBEsol and RPBE were each set to relax the defect in that cell, and to move it there along the highest of those modes, up to three (only the highest of a degenerate set), allowing for a small change in their shape. All keep that one lattice. Each method's own would change its values. There is no dispersion term, spin–orbit coupling, temperature or zero-point expansion of the lattice.", "lab_check": "For modes of heavier atoms, r²SCAN passed a check against 45 measured lines in semiconductors, with none in an oxide. It found no mode for one. Its harmonic values of the rest were 2.0% off on average and 9% at worst, and its changes between defects in one host were 8% off, with the right sign in 269 of the 270 that were over 3%. HSE06 was about 2% off, and PBEsol and RPBE 3 to 4% too low. Over both H and heavier atoms, 45 isotope shifts were 4.6% off. Most of the measured lines were read in abstracts, reviews and tables, and no mode in a gap of the host's bands was among them.", "known_error": "In 95 defects in oxides, nitrides and other crystals with wide gaps, a cell of about twice this size changed local modes by 0.5% on average and 2.6% at most, but for one that relaxed otherwise. A 2×2×2 k-mesh changed those of about 120 defects by 0.2% on average and 3% at most. Harder PAW files at 950 eV changed 115 defects' modes by 0.5% on average and 7% at most. Moving every atom changed three defects' by at most 0.2%. A mode near a band's edge can count as local in one cell and not in another, and one can be missed if it's weakly localised, above all in a gap, or if it lies mostly on a displaced neighbour. Under 1,000 cm⁻¹ HSE06's values, which come from its forces, are now and then rough. ", "definitions": "A local mode here lies outside the perfect crystal's phonon bands (over 1% above their top, or in a gap and 2.5% clear of them), and has at least 30% of its kinetic energy on the light atoms and their neighbours. The defect's other atoms may have modes of their own, which are given apart, and only where they were calculated and lie over 2% above the bands. The point group is that of the atoms within about 3 Å of the defect, to 0.05 Å. Modes that it makes degenerate are given as one, at their mean, since the cell's shape and its k-points can split them, and can lower the point group too. Wavenumbers are harmonic unless they're called anharmonic, and are for each element's commonest isotope. Whether a mode shows in infrared absorption or Raman scattering isn't calculated. A light atom's force constants and own wavenumbers are with every other atom held, along its three principal axes, and aren't lines of a spectrum. Its quartiles are those of the wavenumbers among which its kinetic energy along that axis is shared once all atoms move. Inside the host's bands these are rough, since they rest mostly on the perfect crystal's force constants, and are no sharp lines. A small v is a vacancy.", "structure_in_r²SCAN": {"shape": "One Al lies 0.80 Å from a 7-fold site of La, with 4 O at 1.78 to 1.83 Å and 1 La at 3.23 Å. A 7-fold site of La is empty, 3.19 Å from the Al. Of the host's other atoms, these have drawn together: La–O from 3.68 to 3.07 Å.", "point_group": "C1, but within 0.15 Å of Cs", "atoms_Å": {"Al#1": "0.000 0.000 0.000", "O#2": "1.447 0.797 0.666", "O#3": "-0.015 0.028 -1.785", "O#4": "-0.023 -1.802 0.195", "O#5": "-1.584 0.877 0.231", "La#6": "0.017 -2.191 -2.378"}, "largest_force_left_eV/Å": 0.006}, "electrons_in_r²SCAN": {"net_spin_μB": 0, "least_gap_within_one_spin_at_the_k_point_eV": 4.14, "energies_of_other_net_spins_above_it_unrelaxed_eV": {"2 μB": 4.19}}, "top_of_the_host's_phonon_bands_in_r²SCAN": "552 cm⁻¹, from the force constants of a perfect cell of 120 sites. Those lack the long-range field of the longest longitudinal optical waves, which may lie higher, or in a gap. Without that field a gap among the optical bands can also close, and a mode in it then isn't listed.", "local_modes": [{"r²SCAN_wavenumber_cm⁻¹": 696, "degeneracy": 1, "lies": "26% above the host's phonon bands", "shares_of_its_kinetic_energy": {"Al#1": 0.45, "O#2": 0.27, "O#3": 0.18, "O#4": 0.03}, "moves_for_a_longest_of_1": {"Al#1": "-0.61 -0.39 -0.69", "O#2": "0.79 0.46 0.39", "O#3": "0.03 -0.01 0.83", "O#4": "0.05 0.33 -0.01", "O#5": "0.24 -0.07 0.00"}, "changes_of_bonds_with_those_moves": {"Al#1–O#2": 1.92, "Al#1–O#3": -1.52, "Al#1–O#4": -0.66, "Al#1–O#5": -0.49, "Al#1–La#6": -0.78}, "direction_of_Al#1's_move": "46° from the c axis", "by_method_cm⁻¹": {"r²SCAN": 696, "HSE06": 695, "PBEsol": 669, "RPBE": 674}, "methods'_range_as_%_of_their_mean": 3.9}, {"r²SCAN_wavenumber_cm⁻¹": 666, "degeneracy": 1, "lies": "21% above the host's phonon bands", "shares_of_its_kinetic_energy": {"O#3": 0.4, "O#2": 0.35, "Al#1": 0.1, "O#4": 0.07, "O#5": 0.05}, "moves_for_a_longest_of_1": {"Al#1": "-0.27 -0.13 0.24", "O#2": "0.76 0.45 0.32", "O#3": "-0.06 0.01 -1.00", "O#4": "0.02 -0.41 0.06", "O#5": "-0.30 0.19 0.06"}, "changes_of_bonds_with_those_moves": {"Al#1–O#2": 1.13, "Al#1–O#3": 1.24, "Al#1–O#4": 0.25, "Al#1–O#5": 0.16}, "by_method_cm⁻¹": {"r²SCAN": 666, "HSE06": 667, "PBEsol": 637, "RPBE": 645}, "methods'_range_as_%_of_their_mean": 4.7}, {"r²SCAN_wavenumber_cm⁻¹": 635, "degeneracy": 1, "lies": "15% above the host's phonon bands", "shares_of_its_kinetic_energy": {"Al#1": 0.41, "O#4": 0.38, "O#5": 0.11}, "moves_for_a_longest_of_1": {"Al#1": "-0.30 0.72 -0.16", "O#2": "0.09 -0.06 0.04", "O#3": "0.02 -0.07 0.16", "O#4": "0.03 -0.98 0.20", "O#5": "0.44 -0.32 -0.09"}, "changes_of_bonds_with_those_moves": {"Al#1–O#3": -0.33, "Al#1–O#4": 1.73, "Al#1–O#5": -1.13, "Al#1–La#6": 0.38}, "direction_of_Al#1's_move": "78° from the c axis", "isotopes_in_r²SCAN": [{"change": "¹⁸O in place of ¹⁶O at O#4", "wavenumber_cm⁻¹": 624, "shift_cm⁻¹": -11.3}], "by_method_cm⁻¹": {"r²SCAN": 635, "HSE06": 632, "PBEsol": 608, "RPBE": 617}, "methods'_range_as_%_of_their_mean": 4.3}, {"r²SCAN_wavenumber_cm⁻¹": 605, "degeneracy": 1, "lies": "10% above the host's phonon bands", "motion": "It mainly stretches O#5–Al#1.", "shares_of_its_kinetic_energy": {"O#5": 0.41, "Al#1": 0.26, "O#4": 0.14, "O#3": 0.03}, "moves_for_a_longest_of_1": {"Al#1": "0.42 0.02 -0.44", "O#2": "0.08 0.06 0.10", "O#3": "-0.06 -0.04 0.28", "O#4": "-0.07 -0.55 0.18", "O#5": "-0.86 0.43 0.29"}, "changes_of_bonds_with_those_moves": {"Al#1–O#3": -0.71, "Al#1–O#4": 0.64, "Al#1–O#5": 1.39, "Al#1–La#6": -0.33}, "direction_of_Al#1's_move": "43° from the c axis", "isotopes_in_r²SCAN": [{"change": "¹⁸O in place of ¹⁶O at O#5", "wavenumber_cm⁻¹": 589, "shift_cm⁻¹": -15.2}]}], "light_atoms_in_r²SCAN": [{"atom": "Al#1", "neighbours_Å": {"O#2": 1.781, "O#3": 1.786, "O#4": 1.812, "O#5": 1.825, "La#6": 3.233}, "principal_axes": [{"axis": "-0.62 -0.40 -0.67", "force_constant_eV/Å²": 27.9, "own_wavenumber_cm⁻¹": 531, "quartiles_cm⁻¹": [310, 430, 700]}, {"axis": "0.47 -0.88 0.09", "force_constant_eV/Å²": 22.8, "own_wavenumber_cm⁻¹": 480, "quartiles_cm⁻¹": [270, 420, 630]}, {"axis": "-0.62 -0.26 0.74", "force_constant_eV/Å²": 19.3, "own_wavenumber_cm⁻¹": 440, "quartiles_cm⁻¹": [180, 410, 600]}]}], "bonds_by_method_Å": {"mean from Al#1 to O#2, O#3, O#4 and O#5": {"r²SCAN": 1.801, "HSE06": 1.801, "PBEsol": 1.815, "RPBE": 1.813}}, "host_crystal": {"primitive_cell_Å": ["3.9352 0.0000 0.0000", "-1.9676 3.4080 0.0000", "0.0000 0.0000 6.1270"], "supercell_matrices": {"70 sites": [[2, -1, 0], [-1, -3, -1], [1, 3, -1]]}}, "run_times": ["r²SCAN relaxation, force constants and local modes, in VASP, in the small cell (69 atoms): 7,843 s on 16 vCPUs (AMD EPYC).", "HSE06 relaxation and displacements, in VASP, in the small cell (69 atoms): 10,617 s on 32 vCPUs (AMD EPYC).", "PBEsol relaxation and displacements, in VASP, in the small cell (69 atoms): 3,673 s on 16 vCPUs (AMD EPYC).", "RPBE relaxation and displacements, in VASP, in the small cell (69 atoms): 2,926 s on 16 vCPUs (AMD EPYC).", "r²SCAN single point at another spin, in VASP, in the small cell (69 atoms): 475 s on 16 vCPUs (AMD EPYC)."]}